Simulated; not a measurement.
{"property": "segregation of a dopant, solute or vacancy to a planar fault", "host": "InAs", "host_structure": "zinc-blende", "fault": "coherent twin boundary on (1 1 1)", "guest": "Tl on a site of In, neutral", "series": ["Guests on sites of In at the coherent twin boundary on (1 1 1) in zinc-blende InAs"], "definition": "A segregation energy is that of the cell with the guest at a site, less that with it at the reference, 8.4 Å from the fault's middle. A negative one means that the fault binds the guest. The twin is a rotated one, which keeps the crystal's polarity. The record is for this charge alone, which needn't be the stable one.", "method": "r²SCAN, with plane waves and PAW, in a fixed periodic cell of 240 sites, in which the faults lie 18 Å apart and the guest 15.0 Å from its images. The learned potential PET-MAD, which knows no charge, relaxed 20 starts, with the guest or its neighbours pushed off each site. r²SCAN relaxed every atom, from each ideal site, shaken and without symmetry. The plane waves faded out smoothly about a cutoff of 390 eV, with Gaussian smearing of 0.01 eV, and energies are taken to zero width. The k-mesh was 2×2×1, shifted off Γ. The DFT code's search for lower electronic states ran on each final structure, and included magnetic ones. HSE06 and PBEsol repeated the main sites as single points on r²SCAN's structures, at 300 and 300 eV. The structures were scaled by 0.996 for PBEsol, which brings the pure host to that functional's own volume. There is no spin–orbit coupling, and no vibration or temperature. Neighbours are listed out to 3.23 Å, or to 1.22 times the nearest one's distance if that is more.", "known_errors": "No segregation energy has been checked against a measurement. Wider or longer cells moved ten guests' energies by 0.003 eV (3%) on average, and at most by 0.019. A search with about three times the starts, and harder shakes, changed one of 32 cases drawn at random by over 0.01 eV: an interstitial H, by 0.08. None of those guests had a lone pair.", "segregation_energy_on_the_site_nearest_the_fault's_middle_eV": {"r2SCAN": -0.003, "HSE06": -0.002, "PBEsol": -0.003}, "agreement": "Every method is within 0.01 of zero.", "sites": [{"height_ang": -1.33, "segregation_energy_eV": {"r2SCAN": -0.003, "HSE06": -0.002, "PBEsol": -0.003}, "r2SCAN": {"without_the_guest": {"stacking": "hexagonal", "neighbours_ang": "3 As at 2.647, 1 As at 2.654", "bader_charge_e": 0.85}, "neighbours_ang": "3 As at 2.698, 1 As at 2.705", "move_off_the_site_ang": 0.0, "bader_charge_e": 0.45, "gap_on_a_mesh_that_misses_the_band_edges_eV": 1.2}}, {"height_ang": 2.21, "segregation_energy_eV": {"r2SCAN": 0.009, "HSE06": 0.009, "PBEsol": 0.01}, "r2SCAN": {"without_the_guest": {"stacking": "cubic", "neighbours_ang": "4 As at 2.645", "bader_charge_e": 0.85}, "neighbours_ang": "4 As at 2.695", "move_off_the_site_ang": 0.01, "bader_charge_e": 0.46, "gap_on_a_mesh_that_misses_the_band_edges_eV": 1.2}}, {"height_ang": -4.86, "segregation_energy_eV": {"r2SCAN": 0.002}, "r2SCAN": {"without_the_guest": {"stacking": "cubic", "neighbours_ang": "4 As at 2.645", "bader_charge_e": 0.85}, "neighbours_ang": "4 As at 2.696", "move_off_the_site_ang": 0.0, "bader_charge_e": 0.45, "gap_on_a_mesh_that_misses_the_band_edges_eV": 1.19}}, {"height_ang": 5.73, "segregation_energy_eV": {"r2SCAN": 0.0}, "r2SCAN": {"without_the_guest": {"stacking": "cubic", "neighbours_ang": "4 As at 2.645", "bader_charge_e": 0.84}, "neighbours_ang": "4 As at 2.696", "move_off_the_site_ang": 0.0, "bader_charge_e": 0.45, "gap_on_a_mesh_that_misses_the_band_edges_eV": 1.2}}, {"height_ang": -8.38, "role": "the reference", "stands_at_eV": 0.0, "r2SCAN": {"without_the_guest": {"stacking": "cubic", "neighbours_ang": "4 As at 2.645", "bader_charge_e": 0.84}, "neighbours_ang": "4 As at 2.696", "move_off_the_site_ang": 0.0, "bader_charge_e": 0.45, "gap_on_a_mesh_that_misses_the_band_edges_eV": 1.2}}], "change_in_the_fault's_energy_for_each_percent_of_those_sites_mJ_per_m2": {"about": "It's an estimate for dilute guests spread at random, with no segregation. One part sums the energies on the 3 atomic planes of In nearest the fault, and is uncertain by about 0.1, from the reference alone. The other is from the clean fault's energies in the DFT code under biaxial strains of ±2%, as each per cent changes the lattice by +0.024%, taken as alike along all axes.", "r2SCAN": 0.1, "its_parts": {"from_the_sites": 0.1, "from_the_lattice": 0.0}}, "relaxation_volume_at_the_reference_from_the_cell's_pressure_r2SCAN_ang3": 4.2, "clean_fault_r2SCAN": {"energy_mJ_per_m2": 13.7, "expansion_along_the_normal_ang": 0.008, "volume_for_each_site_ang3": 28.51}, "perfect_crystal_r2SCAN": {"space_group": "F-43m (216)", "unstrained_cell_to_which_the_indices_refer": {"a_ang": 6.109, "b_ang": 6.109, "c_ang": 6.109, "alpha": 90.0, "beta": 90.0, "gamma": 90.0}, "bulk_modulus_at_fixed_shape_and_sites_GPa": 57, "unstrained_gap_eV": 0.09}, "structures_r2SCAN": {"about": "The atoms are those nearest the guest, in Å from it, with z along the fault's normal.", "cell_ang": [[12.959, -7.482, 0.0], [0.0, 14.964, 0.0], [0.0, 0.0, 35.287]], "at_a_height_of_-1.33_ang": ["Tl 0.000 0.000 0.000", "As 2.199 1.272 -0.907", "As -0.002 -2.541 -0.907", "As -2.202 1.271 -0.905", "As -0.002 0.001 2.705", "In 4.331 0.002 -0.001", "In 2.164 -3.751 -0.002", "In 2.166 3.753 -0.001", "In -2.167 -3.752 0.000", "In -4.334 0.002 -0.001", "In -2.168 3.752 -0.001", "In 2.166 1.252 3.544", "In 2.164 1.251 -3.546", "In -0.001 -2.500 -3.546", "In -0.002 -2.502 3.544", "In -2.167 1.251 -3.545", "In -2.170 1.252 3.545"], "at_the_reference": ["Tl 0.000 0.000 0.000", "As 2.200 1.271 -0.899", "As -0.002 -2.541 -0.899", "As -2.202 1.270 -0.898", "As -0.002 0.000 2.697", "In 4.331 0.000 0.001", "In 2.165 -3.751 0.001", "In 2.165 3.752 0.001", "In -2.168 -3.751 0.001", "In 2.166 -1.251 3.538", "In -4.333 0.000 0.001", "In -2.167 3.752 0.001", "In 2.165 1.250 -3.540", "In -2.169 -1.251 3.538", "In -0.001 -2.501 -3.540", "In -0.001 2.503 3.538", "In -2.168 1.251 -3.539"]}, "run_times": ["r²SCAN relaxation of the perfect crystal, in the DFT code (2 atoms): 10 s on 8 vCPUs (AMD EPYC).", "r²SCAN relaxation of a fault, with single points of it and of the perfect crystal, in the DFT code (20 atoms): 141 s on 16 vCPUs (AMD EPYC).", "a search of a guest's sites and forms on the learned potential PET-MAD (240 atoms): 82 s on 16 vCPUs (AMD EPYC).", "r²SCAN runs of the wide cell without a guest, in the DFT code, 2 runs (240 atoms): 114 to 528 s each on 16 vCPUs (AMD EPYC, AMD EPYC 9755).", "r²SCAN relaxation and single point of a guest at one site, in the DFT code, 5 runs (240 atoms): 883 to 1,680 s each on 16 vCPUs (AMD EPYC, Intel Xeon).", "HSE06 single points on r²SCAN's structures, in the DFT code (240 atoms): 7,409 s on 32 vCPUs (Intel Xeon).", "PBEsol search for the perfect crystal's volume, in the DFT code (2 atoms): 4 s on 8 vCPUs (AMD EPYC).", "PBEsol single points on r²SCAN's structures, in the DFT code, 3 runs (240 atoms): 547 to 651 s each on 16 vCPUs (AMD EPYC, Intel Xeon)."]}